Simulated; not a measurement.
{"material": "I4₁/amd TiO₂(112) on Fm-3m HoN(100)", "family": "junctions of semiconductors and insulators", "design": {"substrate": "HoN", "film": "TiO2 I4_1/amd", "fit": 1}, "method": "One abrupt interface between two stoichiometric slabs in vacuum, at 0 K, with the film strained to the substrate. Indices are on the axes of each space group's standard setting. Each crystal was relaxed beforehand in r²SCAN+rVV10 in VASP. The learned potential PET-MAD ranked its faces and endings, and with D3 chose the arrangement, and but for magnetic metals and some other magnets set the film's thinning and inner displacements and each slab's far face, which DFT holds as they are. r²SCAN+rVV10 in our DFT code (PAW, 480 eV, dipole correction) relaxed up to 6 Å on each side of the interface, and the same atoms of each slab alone, for up to three pairs of endings. The values are those of the pair with the highest work of separation less the cost of its two cuts, which is the potential's less what the bare slabs gain in DFT. Band edges are those of the unstrained bulk crystals in HSE06, plus any spin–orbit shift from r²SCAN in VASP, lined up by the atoms' potentials in each slab's middle, and followed to the interface along any field there.", "check_against_measurements": {"summary": "The valence offsets were compared with published measurements on 103 pairs, whatever face was measured, and the conduction offsets on 40, many of them derived from measured gaps. They were 0.91 and 0.93 eV off (root mean square). Half of the valence offsets were within 0.38 eV, but 19 missed by over 1 eV, and the worst by 3.9 eV. Sorted afterwards, those with a face that is said to be made neutral by a partly filled plane, or with a warning of a field, did no better than predicting no change, and those with a gap of over 6 eV were about 1.2 eV off. The work and the dipole are unchecked. About a fifth of the library was added after this comparison: most of its magnets, ordered alloys and semimetals, every crystal of over 24 atoms, and those with Pr, Nd or a noble gas.", "properties": {"valence offset": {"bar": "missed, with a mean error in a change of 0.92 eV, against a bar of 0.35 and 1.76 for predicting no change", "least_change_taken_as_resolved": "0.95 eV"}, "conduction offset": {"bar": "missed, with a mean error in a change of 0.70 eV, against a bar of 0.35 and 1.42 for predicting no change", "least_change_taken_as_resolved": "0.95 eV"}}}, "known_limit": "Where our DFT code holds a lanthanide's 4f shell in the core, it uses pslibrary's PAW files with an added f projector. That projector was set by agreement with VASP, so a repeat in VASP isn't wholly independent. Our DFT code often warns that a k-mesh, which is shifted off Γ, lacks the crystal's symmetry. For 107 bulk crystals with that warning, the HSE06 gaps were within 0.1 eV of VASP's. Its effect on the slabs is untested.", "warnings": ["The 4f electrons of Ho are held in the core, as for a trivalent atom, by pslibrary's PAW files with an added f projector that was set by agreement with VASP.", "Nothing tests how far the two crystals would react in time, or whether this interface could be grown. Other faces, endings or oxygen contents can give very different values."], "caution": "Some of these results are doubtful; see the notes after them.", "substrate": {"formula": "HoN", "space_group": "Fm-3m", "lattice_lengths_A": [4.844, 4.844, 4.844], "face": "(100)", "cells_in_the_ending": 1, "outer_planes_before_relaxing": "HoN, HoN at 2.4 Å", "on_the_relaxed_bare_face": "each element's outermost atom lies at a depth of 0.0 Å for Ho and 0.0 Å for N", "hse06_gap_eV": 0.83, "r2scan_rvv10_gap_without_spin_orbit_coupling_eV": 0.37, "spin_orbit_coupling_included": true, "bare_ionisation_energy_eV": 3.91, "bare_electron_affinity_eV": 3.08}, "film": {"formula": "TiO2", "space_group": "I4_1/amd", "lattice_lengths_A": [3.785, 3.785, 9.516], "face": "(112)", "cells_in_the_ending": 1, "outer_planes_before_relaxing": "O₂, Ti₂ at 1.0 Å, O₂ at 1.9 Å, O₂ at 2.3 Å", "on_the_relaxed_bare_face": "each element's outermost atom lies at a depth of 0.0 Å for O and 1.0 Å for Ti", "note": "The lattice lengths are the unstrained crystal's, and the bare levels the strained film's.", "hse06_gap_eV": 3.59, "r2scan_rvv10_gap_without_spin_orbit_coupling_eV": 2.48, "spin_orbit_coupling_included": false, "bare_ionisation_energy_eV": 8.77, "bare_electron_affinity_eV": 5.18}, "fit": "2 cells of TiO₂(112) on 5 of HoN(100), with [1-31] along [01-3], in 58.7 Å² and 196 atoms; the film is strained by +1.2% and −0.8% in the plane and −0.2% along its normal", "values": {"valence_offset_eV": -3.36, "conduction_offset_eV": -0.59, "work_of_separation_J_per_m2": 0.74, "shortest_distance_across_A": 2.37, "interface_dipole_eV": 1.5, "alignment": "staggered (type II), with the lower conduction edge in TiO₂ and the higher valence edge in HoN"}, "standard_errors": {"valence_offset_eV": 0.2, "conduction_offset_eV": 0.2, "interface_dipole_eV": 0.2}, "definitions": {"valence_offset_eV": "The film's valence edge less the substrate's.", "conduction_offset_eV": "The film's conduction edge less the substrate's.", "work_of_separation_J_per_m2": "The energy to part the interface into two relaxed slabs, with the film still strained.", "shortest_distance_across_A": "The shortest distance between an atom of the substrate and one of the film.", "interface_dipole_eV": "How far joining raises the film's levels against the substrate's, from where a common vacuum level puts them.", "standard_errors": "Rough allowances for tied endings, a field in a slab, charge in r²SCAN's bands or a semimetal's gap on the k-mesh. They aren't statistical, and leave out the method's own error."}, "search": ["the learned potential PET-MAD, with D3's dispersion, relaxed 32 placings, and has a work of separation of 1.00 J/m² for this one", "HoN ends, before relaxing and in one cell of its face, in HoN, HoN at 2.4 Å", "TiO₂ ends, before relaxing and in one cell of its face, in O₂, Ti₂ at 1.0 Å, O₂ at 1.9 Å, O₂ at 2.3 Å", "the potential has no spin, and was given Y in place of Ho"], "other_endings": [], "bonding": "shortest distance across 2.37 Å (O–Ho, the film's atom first); contacts within 1.17 times their covalent radii and 0.7 Å of both atoms' shortest: O–Ho 6.8 per nm² at 2.37–2.65 Å", "structure": {"cell_A": [[3.425, 6.851, 0.0], [-6.851, 3.425, 0.0], [0.0, 0.0, 56.0]], "symbols": "Ho N Ho N Ho N Ho N Ho N Ho N Ho N Ho N Ho N Ho N Ho N Ho N Ho N Ho N Ho N Ho N Ho N Ho N Ho N Ho N Ho N Ho N Ho N Ho N Ho N Ho N Ho N Ho N Ho N Ho N Ho N Ho N Ho N Ho N Ho N Ho N Ho N Ho N Ho N Ho N Ho N Ho N Ho N Ho N Ho N Ho N Ho N Ho N Ho N Ho N O O Ti Ti O O O O Ti Ti O O O O Ti Ti O O O O Ti Ti O O O O Ti Ti O O O O Ti Ti O O O O Ti Ti O O O O Ti Ti O O O O Ti Ti O O O O Ti Ti O O O O Ti Ti O O O O Ti Ti O O O O Ti Ti O O O O Ti Ti O O O O Ti Ti O O O O Ti Ti O O", "substrate_atoms": 100, "positions_from_the_learned_potential_A": [[-1.71, 5.14, 6.79], [-3.43, 6.85, 6.83], [-3.42, 3.43, 9.18], [-1.72, 5.14, 9.17], [-1.71, 5.14, 11.65], [-3.43, 3.43, 11.65], [-3.43, 3.43, 14.08], [-1.71, 5.14, 14.08], [-1.71, 5.14, 16.5], [-3.43, 6.85, 16.5], [-3.43, 3.43, 18.92], [-1.71, 5.14, 18.92], [-1.71, 5.14, 21.34], [-3.43, 3.43, 21.34], [-3.43, 3.43, 23.76], [-1.71, 5.14, 23.76], [-1.7, 5.13, 26.25], [-3.43, 3.44, 26.21], [-3.46, 3.44, 28.71], [-1.71, 5.19, 28.55], [-1.71, 8.56, 6.79], [3.42, 6.85, 6.83], [-3.42, 6.85, 9.18], [-1.72, 8.56, 9.17], [-1.71, 8.56, 11.65], [-3.43, 6.85, 11.65], [-3.43, 6.85, 14.08], [-1.71, 8.56, 14.08], [-1.71, 8.56, 16.5], [-3.43, 10.28, 16.5], [-3.43, 6.85, 18.92], [-1.71, 8.56, 18.92], [-1.71, 8.56, 21.34], [-3.43, 6.85, 21.34], [-3.43, 6.85, 23.76], [-1.71, 8.56, 23.76], [-1.7, 8.57, 26.24], [-3.43, 6.85, 26.22], [-3.41, 6.85, 28.63], [-1.66, 8.53, 28.52], [-5.14, 5.14, 6.79], [-0.0, 3.42, 6.83], [-6.85, 3.43, 9.18], [-5.14, 5.14, 9.17], [-5.14, 5.14, 11.65], [0.0, 0.0, 11.65], [0.0, 0.0, 14.08], [-5.14, 5.14, 14.08], [-5.14, 5.14, 16.5], [-0.0, 3.43, 16.5], [0.0, 0.0, 18.92], [-5.14, 5.14, 18.92], [-5.14, 5.14, 21.34], [0.0, 0.0, 21.34], [0.0, 0.0, 23.76], [-5.14, 5.14, 23.76], [-5.16, 5.14, 26.25], [3.42, 6.85, 26.21], [-3.43, 10.26, 28.71], [-5.21, 5.16, 28.56], [1.71, 5.14, 6.79], [-0.0, 6.85, 6.83], [0.0, 3.43, 9.18], [1.71, 5.14, 9.17], [1.71, 5.14, 11.65], [-0.0, 3.43, 11.65], [-0.0, 3.43, 14.08], [1.71, 5.14, 14.08], [1.71, 5.14, 16.5], [-0.0, 6.85, 16.5], [-0.0, 3.43, 18.92], [1.71, 5.14, 18.92], [1.71, 5.14, 21.34], [-0.0, 3.43, 21.34], [-0.0, 3.43, 23.76], [1.71, 5.14, 23.76], [1.7, 5.13, 26.25], [-0.02, 3.43, 26.2], [-0.03, 3.43, 28.8], [1.74, 5.07, 28.54], [-1.71, 1.71, 6.79], [-3.43, 3.42, 6.83], [0.0, 6.85, 9.18], [-1.72, 1.71, 9.17], [-1.71, 1.71, 11.65], [-0.0, 6.85, 11.65], [-0.0, 6.85, 14.08], [-1.71, 1.71, 14.08], [-1.71, 1.71, 16.5], [-3.43, 3.43, 16.5], [-0.0, 6.85, 18.92], [-1.71, 1.71, 18.92], [-1.71, 1.71, 21.34], [-0.0, 6.85, 21.34], [-0.0, 6.85, 23.76], [-1.71, 1.71, 23.76], [-1.71, 1.72, 26.27], [0.02, 6.85, 26.21], [0.03, 6.86, 28.73], [-1.72, 1.73, 28.59], [-2.54, 1.99, 49.21], [-1.32, 6.87, 49.21], [-2.79, 7.49, 48.22], [0.08, 7.46, 48.22], [-1.49, 0.95, 47.21], [-1.1, 8.33, 47.22], [-4.77, 4.19, 46.99], [-3.49, 8.92, 46.99], [-3.17, 4.65, 45.95], [-1.94, 9.5, 45.95], [-3.69, 3.12, 44.98], [-6.69, 3.57, 44.98], [-1.81, 8.06, 44.61], [1.2, 7.59, 44.6], [-0.19, 8.58, 43.65], [-2.33, 6.44, 43.65], [-0.7, 6.99, 42.66], [-3.69, 7.41, 42.67], [2.95, 6.76, 42.3], [-4.34, 2.91, 42.29], [-5.71, 3.89, 41.32], [-2.71, 3.46, 41.32], [-2.8, 9.15, 40.34], [-4.07, 4.43, 40.35], [-2.57, 2.06, 39.97], [-1.29, 6.78, 39.96], [-2.66, 7.76, 38.99], [0.34, 7.33, 38.99], [-3.17, 6.17, 38.01], [-1.02, 8.3, 38.02], [-4.66, 4.22, 37.65], [-3.39, 8.94, 37.63], [-3.04, 4.78, 36.66], [-5.18, 2.63, 36.67], [-3.53, 3.12, 35.69], [-6.55, 3.69, 35.72], [-1.75, 8.09, 35.29], [1.32, 7.62, 35.3], [-0.05, 8.55, 34.39], [-2.22, 6.54, 34.34], [-0.69, 7.04, 33.29], [-3.64, 7.41, 33.15], [3.07, 6.72, 33.22], [-4.3, 2.92, 33.15], [-5.39, 3.84, 32.1], [-2.45, 3.56, 32.11], [-3.02, 9.59, 30.95], [-3.88, 4.02, 30.98], [-4.25, 7.13, 49.21], [0.4, 1.73, 49.21], [-1.07, 2.35, 48.22], [-5.06, 5.75, 48.22], [-3.21, 6.09, 47.21], [0.61, 3.2, 47.22], [0.37, 5.9, 46.99], [-1.78, 3.78, 46.99], [1.96, 6.36, 45.95], [-0.23, 4.37, 45.95], [1.45, 4.84, 44.98], [-1.55, 5.28, 44.98], [-0.1, 2.92, 44.61], [-3.94, 5.87, 44.6], [1.52, 3.44, 43.65], [-0.61, 1.3, 43.65], [-5.84, 5.28, 42.66], [-1.98, 2.27, 42.67], [-2.19, 5.04, 42.3], [0.8, 4.62, 42.29], [-0.57, 5.6, 41.32], [2.43, 5.17, 41.32], [-1.08, 4.01, 40.34], [1.07, 6.14, 40.35], [-4.28, 7.2, 39.97], [0.42, 1.64, 39.96], [-0.95, 2.62, 38.99], [-4.8, 5.61, 38.99], [-1.46, 1.03, 38.01], [0.69, 3.16, 38.02], [0.48, 5.93, 37.65], [-1.67, 3.8, 37.63], [2.1, 6.49, 36.66], [-0.04, 4.34, 36.67], [1.61, 4.85, 35.67], [-1.44, 5.35, 35.66], [0.02, 2.99, 35.24], [-3.85, 5.9, 35.24], [1.72, 3.47, 34.32], [-0.47, 1.41, 34.39], [-5.79, 5.37, 33.17], [-1.91, 2.15, 33.27], [-2.18, 5.06, 33.02], [0.88, 4.73, 33.1], [-0.36, 5.49, 32.12], [2.51, 5.52, 32.1], [-0.94, 3.91, 31.14], [0.94, 6.26, 31.11]], "relaxed_positions_A": [[-1.71, 5.14, 6.79], [-3.43, 6.85, 6.83], [-3.42, 3.43, 9.18], [-1.72, 5.14, 9.17], [-1.71, 5.14, 11.65], [-3.43, 3.43, 11.65], [-3.43, 3.43, 14.08], [-1.71, 5.14, 14.08], [-1.71, 5.14, 16.5], [-3.43, 6.85, 16.5], [-3.43, 3.43, 18.92], [-1.71, 5.14, 18.92], [-1.71, 5.14, 21.34], [-3.43, 3.43, 21.34], [-3.43, 3.43, 23.76], [-1.71, 5.14, 23.76], [-1.7, 5.13, 26.2], [-3.43, 3.44, 26.19], [-3.45, 3.43, 28.62], [-1.71, 5.2, 28.49], [-1.71, 8.56, 6.79], [3.42, 6.85, 6.83], [-3.42, 6.85, 9.18], [-1.72, 8.56, 9.17], [-1.71, 8.56, 11.65], [-3.43, 6.85, 11.65], [-3.43, 6.85, 14.08], [-1.71, 8.56, 14.08], [-1.71, 8.56, 16.5], [-3.43, 10.28, 16.5], [-3.43, 6.85, 18.92], [-1.71, 8.56, 18.92], [-1.71, 8.56, 21.34], [-3.43, 6.85, 21.34], [-3.43, 6.85, 23.76], [-1.71, 8.56, 23.76], [-1.7, 8.57, 26.19], [-3.43, 6.84, 26.2], [-3.41, 6.85, 28.53], [-1.66, 8.53, 28.46], [-5.14, 5.14, 6.79], [-0.0, 3.42, 6.83], [-6.85, 3.43, 9.18], [-5.14, 5.14, 9.17], [-5.14, 5.14, 11.65], [0.0, 0.0, 11.65], [0.0, 0.0, 14.08], [-5.14, 5.14, 14.08], [-5.14, 5.14, 16.5], [0.0, 3.43, 16.5], [0.0, 0.0, 18.92], [-5.14, 5.14, 18.92], [-5.14, 5.14, 21.34], [0.0, 0.0, 21.34], [0.0, 0.0, 23.76], [-5.14, 5.14, 23.76], [-5.16, 5.13, 26.2], [3.43, 6.85, 26.19], [-3.43, 10.25, 28.63], [-5.21, 5.16, 28.5], [1.71, 5.14, 6.79], [-0.0, 6.85, 6.83], [0.0, 3.43, 9.18], [1.71, 5.14, 9.17], [1.71, 5.14, 11.65], [0.0, 3.43, 11.65], [0.0, 3.43, 14.08], [1.71, 5.14, 14.08], [1.71, 5.14, 16.5], [0.0, 6.85, 16.5], [0.0, 3.43, 18.92], [1.71, 5.14, 18.92], [1.71, 5.14, 21.34], [0.0, 3.43, 21.34], [0.0, 3.43, 23.76], [1.71, 5.14, 23.76], [1.7, 5.14, 26.2], [-0.02, 3.43, 26.19], [-0.03, 3.42, 28.69], [1.76, 5.07, 28.49], [-1.71, 1.71, 6.79], [-3.43, 3.42, 6.83], [0.0, 6.85, 9.18], [-1.72, 1.71, 9.17], [-1.71, 1.71, 11.65], [0.0, 6.85, 11.65], [0.0, 6.85, 14.08], [-1.71, 1.71, 14.08], [-1.71, 1.71, 16.5], [-3.43, 3.43, 16.5], [0.0, 6.85, 18.92], [-1.71, 1.71, 18.92], [-1.71, 1.71, 21.34], [0.0, 6.85, 21.34], [0.0, 6.85, 23.76], [-1.71, 1.71, 23.76], [-1.71, 1.72, 26.21], [0.02, 6.85, 26.2], [0.02, 6.86, 28.63], [-1.73, 1.73, 28.53], [-2.56, 1.98, 49.14], [-1.33, 6.86, 49.13], [-2.8, 7.48, 48.14], [0.06, 7.46, 48.14], [-1.51, 0.95, 47.14], [-1.12, 8.33, 47.15], [-4.78, 4.18, 46.91], [-3.51, 8.91, 46.91], [-3.19, 4.64, 45.88], [-1.96, 9.5, 45.88], [-3.71, 3.12, 44.91], [-6.71, 3.56, 44.91], [-1.83, 8.06, 44.53], [1.18, 7.58, 44.53], [-0.21, 8.58, 43.57], [-2.35, 6.43, 43.57], [-0.72, 6.99, 42.59], [-3.71, 7.4, 42.6], [2.93, 6.75, 42.22], [-4.36, 2.91, 42.21], [-5.72, 3.88, 41.24], [-2.72, 3.45, 41.24], [-2.81, 9.14, 40.26], [-4.09, 4.42, 40.27], [-2.59, 2.06, 39.9], [-1.31, 6.78, 39.89], [-2.68, 7.75, 38.92], [0.32, 7.32, 38.92], [-3.19, 6.16, 37.93], [-1.04, 8.29, 37.94], [-4.68, 4.21, 37.57], [-3.4, 8.93, 37.56], [-3.06, 4.77, 36.59], [-5.19, 2.63, 36.59], [-3.56, 3.13, 35.62], [-6.56, 3.66, 35.65], [-1.72, 8.08, 35.23], [1.32, 7.64, 35.23], [-0.05, 8.57, 34.31], [-2.21, 6.53, 34.26], [-0.67, 7.03, 33.23], [-3.62, 7.44, 33.12], [3.07, 6.75, 33.11], [-4.31, 2.92, 33.05], [-5.38, 3.85, 32.0], [-2.44, 3.55, 32.02], [-3.01, 9.59, 30.87], [-3.87, 4.01, 30.89], [-4.27, 7.12, 49.14], [0.38, 1.73, 49.13], [-1.09, 2.35, 48.14], [-5.08, 5.74, 48.14], [-3.22, 6.09, 47.14], [0.59, 3.19, 47.15], [0.35, 5.9, 46.91], [-1.79, 3.77, 46.91], [1.95, 6.35, 45.88], [-0.24, 4.36, 45.88], [1.43, 4.83, 44.91], [-1.57, 5.27, 44.91], [-0.12, 2.92, 44.53], [-3.96, 5.87, 44.53], [1.51, 3.44, 43.57], [-0.63, 1.29, 43.57], [-5.86, 5.27, 42.59], [-2.0, 2.26, 42.6], [-2.21, 5.04, 42.22], [0.78, 4.62, 42.21], [-0.59, 5.6, 41.24], [2.41, 5.16, 41.24], [-1.1, 4.01, 40.26], [1.05, 6.14, 40.27], [-4.3, 7.2, 39.9], [0.4, 1.64, 39.89], [-0.96, 2.61, 38.92], [-4.82, 5.61, 38.92], [-1.48, 1.03, 37.93], [0.67, 3.15, 37.94], [0.46, 5.93, 37.57], [-1.69, 3.79, 37.56], [2.08, 6.48, 36.59], [-0.06, 4.34, 36.59], [1.59, 4.86, 35.6], [-1.45, 5.33, 35.59], [0.04, 2.97, 35.19], [-3.84, 5.92, 35.19], [1.72, 3.48, 34.25], [-0.45, 1.39, 34.31], [-5.76, 5.37, 33.12], [-1.9, 2.17, 33.21], [-2.18, 5.07, 32.93], [0.88, 4.73, 33.01], [-0.36, 5.5, 32.03], [2.5, 5.52, 32.0], [-0.92, 3.91, 31.07], [0.95, 6.26, 31.03]], "largest_force_eV_per_A": 0.037}, "notes_on_the_results": {"warnings": ["The slab of HoN carries a field, by which its levels are put 0.21 eV higher at the interface than in its middle. The values are less sure for that.", "The slab of TiO₂ carries a field, by which its levels are put 0.25 eV lower at the interface than in its middle. The values are less sure for that.", "In r²SCAN's narrower gaps the two crystals' bands overlap, so charge that passes between them may make the offsets too small."]}, "run_times": ["structure search with the learned potential PET-MAD and D3 (196 atoms): 277 s on 16 vCPUs (Intel Xeon).", "r²SCAN+rVV10 potentials and edges of a bulk crystal in our DFT code, 2 runs (2 to 6 atoms): 5 to 7 s each on 16 vCPUs (AMD EPYC, Intel Xeon).", "HSE06 band edges of a bulk crystal in our DFT code (2 atoms): 7 s on 16 vCPUs (AMD EPYC).", "HSE06 band edges of a bulk crystal in our DFT code (6 atoms): 8 s on 16 vCPUs (AMD EPYC).", "r²SCAN+rVV10 relaxation of a slab in our DFT code, 3 runs (96 to 196 atoms): 76 to 343 s each on 16 vCPUs (AMD EPYC, Intel Xeon).", "r²SCAN+rVV10 single point of a slab in our DFT code, 3 runs (96 to 196 atoms): 90 to 614 s each on 16 vCPUs (Intel Xeon)."]}